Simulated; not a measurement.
{"material": "R-3m Ba₃P₂O₈(0001) on P-4m2 AlGaAs₂(100) [zincblende (110)]", "family": "junctions of semiconductors and insulators", "design": {"substrate": "AlGaAs2", "film": "Ba3P2O8", "fit": 1}, "method": "One abrupt interface between two stoichiometric slabs in vacuum, at 0 K, with the film strained to the substrate. Indices are on the axes of each space group's standard setting. Each crystal was relaxed beforehand in r²SCAN+rVV10 in VASP. The learned potential PET-MAD ranked its faces and endings, and with D3 chose the arrangement, and but for magnetic metals and some other magnets set the film's thinning and inner displacements and each slab's far face, which DFT holds as they are. r²SCAN+rVV10 in our DFT code (PAW, 480 eV, dipole correction) relaxed up to 6 Å on each side of the interface, and the same atoms of each slab alone, for up to three pairs of endings. The values are those of the pair with the highest work of separation less the cost of its two cuts, which is the potential's less what the bare slabs gain in DFT. Band edges are those of the unstrained bulk crystals in HSE06, plus any spin–orbit shift from r²SCAN in VASP, lined up by the atoms' potentials in each slab's middle, and followed to the interface along any field there.", "check_against_measurements": {"summary": "The valence offsets were compared with published measurements on 103 pairs, whatever face was measured, and the conduction offsets on 40, many of them derived from measured gaps. They were 0.91 and 0.93 eV off (root mean square). Half of the valence offsets were within 0.38 eV, but 19 missed by over 1 eV, and the worst by 3.9 eV. Sorted afterwards, those with a face that is said to be made neutral by a partly filled plane, or with a warning of a field, did no better than predicting no change, and those with a gap of over 6 eV were about 1.2 eV off. The work and the dipole are unchecked. About a fifth of the library was added after this comparison: most of its magnets, ordered alloys and semimetals, every crystal of over 24 atoms, and those with Pr, Nd or a noble gas.", "properties": {"valence offset": {"bar": "missed, with a mean error in a change of 0.92 eV, against a bar of 0.35 and 1.76 for predicting no change", "least_change_taken_as_resolved": "0.95 eV"}, "conduction offset": {"bar": "missed, with a mean error in a change of 0.70 eV, against a bar of 0.35 and 1.42 for predicting no change", "least_change_taken_as_resolved": "0.95 eV"}}}, "known_limit": "Our DFT code often warns that a k-mesh, which is shifted off Γ, lacks the crystal's symmetry. For 107 bulk crystals with that warning, the HSE06 gaps were within 0.1 eV of VASP's. Its effect on the slabs is untested.", "warnings": ["Under this face, AlGaAs₂'s ordered cell has planes with unlike shares of Ga and Al, where a random alloy's are alike. So its bare levels and the values belong to this ordering and ending, and needn't be the alloy's.", "AlGaAs₂ is a small ordered cell, which stands for a crystal whose mixed atoms are usually disordered. Its gap and band edges may differ from a random one's by a few tenths of an eV.", "Nothing tests how far the two crystals would react in time, or whether this interface could be grown. Other faces, endings or oxygen contents can give very different values."], "substrate": {"formula": "AlGaAs2", "space_group": "P-4m2", "lattice_lengths_A": [3.996, 3.996, 5.672], "face": "(100)", "cells_in_the_ending": 1, "outer_planes_before_relaxing": "AlAs, GaAs at 2.0 Å", "on_the_relaxed_bare_face": "each element's outermost atom lies at a depth of 0.0 Å for As, 0.7 Å for Al and 2.1 Å for Ga", "hse06_gap_eV": 1.75, "r2scan_rvv10_gap_without_spin_orbit_coupling_eV": 1.46, "spin_orbit_coupling_included": true, "bare_ionisation_energy_eV": 5.41, "bare_electron_affinity_eV": 3.66}, "film": {"formula": "Ba3P2O8", "space_group": "R-3m", "lattice_lengths_A": [5.575, 5.575, 20.902], "face": "(0001)", "cells_in_the_ending": 1, "outer_planes_before_relaxing": "Ba, O₃ at 0.5 Å, P at 1.1 Å, BaO₂ at 2.6 Å", "on_the_relaxed_bare_face": "each element's outermost atom lies at a depth of 0.0 Å for Ba, 0.4 Å for O and 0.9 Å for P", "note": "The lattice lengths are the unstrained crystal's, and the bare levels the strained film's.", "hse06_gap_eV": 7.06, "r2scan_rvv10_gap_without_spin_orbit_coupling_eV": 5.98, "spin_orbit_coupling_included": true, "bare_ionisation_energy_eV": 5.43, "bare_electron_affinity_eV": -1.63}, "fit": "4 cells of Ba₃P₂O₈(0001) on 5 of AlGaAs₂(100), with [1-210] along [001], in 113.3 Å² and 276 atoms; the film is strained by +3.5% and +1.7% in the plane and −1.4% along its normal", "values": {"valence_offset_eV": -0.47, "conduction_offset_eV": 4.84, "work_of_separation_J_per_m2": 0.21, "shortest_distance_across_A": 3.49, "interface_dipole_eV": -0.45, "alignment": "straddling (type I), with the lower conduction edge in AlGaAs₂ and the higher valence edge in AlGaAs₂"}, "standard_errors": {"valence_offset_eV": 0.15, "conduction_offset_eV": 0.15, "interface_dipole_eV": 0.11, "shortest_distance_across_A": 0.01}, "definitions": {"valence_offset_eV": "The film's valence edge less the substrate's.", "conduction_offset_eV": "The film's conduction edge less the substrate's.", "work_of_separation_J_per_m2": "The energy to part the interface into two relaxed slabs, with the film still strained.", "shortest_distance_across_A": "The shortest distance between an atom of the substrate and one of the film.", "interface_dipole_eV": "How far joining raises the film's levels against the substrate's, from where a common vacuum level puts them.", "standard_errors": "Rough allowances for tied endings, a field in a slab, charge in r²SCAN's bands or a semimetal's gap on the k-mesh. They aren't statistical, and leave out the method's own error."}, "search": ["the learned potential PET-MAD, with D3's dispersion, relaxed 32 placings of 2 pairs of endings, and has a work of separation of 0.26 J/m² for this one", "AlGaAs₂ ends, before relaxing and in one cell of its face, in AlAs, GaAs at 2.0 Å", "Ba₃P₂O₈ ends, before relaxing and in one cell of its face, in Ba, O₃ at 0.5 Å, P at 1.1 Å, BaO₂ at 2.6 Å", "AlGaAs₂'s indices are on its ordered cell's axes, and its (100) is the (110) face of its parent zincblende"], "other_endings": ["in the same DFT with AlGaAs₂ ending in GaAs, AlAs at 2.0 Å, which ranks 0.01 J/m² behind: valence offset −0.16 eV, conduction offset +5.15 eV, dipole −0.24 eV and work of separation 0.21 J/m², with a bare ionisation energy of 5.51 eV for AlGaAs₂ and Ba–As nearest across (its joined cell's furthest atom, of Ga, moved 0.68 Å)", "another pair of endings ties with the first, in this ranking or in the potential's alone, so its values could have come first"], "bonding": "shortest distance across 3.49 Å (Ba–As, the film's atom first); contacts within 1.17 times their covalent radii and 0.7 Å of both atoms' shortest: Ba–As 2.6 per nm² at 3.49–3.54 Å", "structure": {"cell_A": [[0.0, 5.672, 0.0], [-19.98, 0.0, 0.0], [0.0, 0.0, 57.6]], "symbols": "Ga As Al As Ga As Al As Ga As Al As Ga As Al As Ga As Al As Ga As Al As Ga As Al As Ga As Al As Ga As Al As Ga As Al As Ga As Al As Ga As Al As Ga As Al As Ga As Al As Ga As Al As Ga As Al As Ga As Al As Ga As Al As Ga As Al As Ga As Al As Ga As Al As Ga As Al As Ga As Al As Ga As Al As Ga As Al As Ga As Al As Ga As Al As Ga As Al As Ga As Al As Ga As Al As Ba O O O P O Ba O P O O O Ba Ba O O O P O Ba O P O O O Ba Ba O O O P O Ba O P O O O Ba Ba O O O P O Ba O P O O O Ba Ba O O O P O Ba O P O O O Ba Ba O O O P O Ba O P O O O Ba Ba O O O P O Ba O P O O O Ba Ba O O O P O Ba O P O O O Ba Ba O O O P O Ba O P O O O Ba Ba O O O P O Ba O P O O O Ba Ba O O O P O Ba O P O O O Ba Ba O O O P O Ba O P O O O Ba", "substrate_atoms": 120, "positions_from_the_learned_potential_A": [[-15.99, 5.25, 7.4], [-13.99, 4.08, 6.71], [-13.99, 2.85, 8.84], [-15.99, 1.43, 8.96], [-15.98, 5.65, 10.96], [-13.98, 4.22, 10.92], [-13.99, 2.84, 12.94], [-15.98, 1.42, 12.94], [-15.98, 0.0, 14.94], [-13.99, 4.25, 14.94], [-13.99, 2.84, 16.93], [-15.98, 1.42, 16.93], [-15.98, 0.0, 18.93], [-13.99, 4.25, 18.93], [-13.99, 2.84, 20.93], [-15.98, 1.42, 20.93], [-15.98, 0.0, 22.93], [-13.99, 4.25, 22.93], [-13.98, 2.84, 24.92], [-15.99, 1.41, 24.94], [-16.0, 5.67, 26.96], [-13.98, 4.27, 26.93], [-14.01, 2.47, 28.54], [-16.02, 1.24, 29.1], [-11.99, 5.25, 7.4], [-9.99, 4.08, 6.71], [-9.99, 2.85, 8.84], [-11.99, 1.43, 8.96], [-11.98, 5.65, 10.96], [-9.99, 4.22, 10.92], [-9.99, 2.84, 12.94], [-11.99, 1.42, 12.94], [-11.99, 0.0, 14.94], [-9.99, 4.25, 14.94], [-9.99, 2.84, 16.93], [-11.99, 1.42, 16.93], [-11.99, 0.0, 18.93], [-9.99, 4.25, 18.93], [-9.99, 2.84, 20.93], [-11.99, 1.42, 20.93], [-11.99, 0.0, 22.93], [-9.99, 4.25, 22.93], [-9.99, 2.83, 24.91], [-11.99, 1.41, 24.95], [-11.99, 0.05, 27.01], [-10.0, 4.27, 26.93], [-9.97, 2.47, 28.53], [-11.99, 1.31, 29.15], [-7.99, 5.25, 7.4], [-6.0, 4.08, 6.71], [-5.99, 2.85, 8.84], [-7.99, 1.43, 8.96], [-7.99, 5.65, 10.96], [-5.99, 4.22, 10.92], [-5.99, 2.84, 12.94], [-7.99, 1.42, 12.94], [-7.99, 0.0, 14.94], [-5.99, 4.25, 14.94], [-5.99, 2.84, 16.93], [-7.99, 1.42, 16.93], [-7.99, 0.0, 18.93], [-5.99, 4.25, 18.93], [-5.99, 2.84, 20.93], [-7.99, 1.42, 20.93], [-7.99, 0.0, 22.93], [-5.99, 4.25, 22.93], [-5.99, 2.82, 24.9], [-8.0, 1.41, 24.94], [-7.98, 5.67, 26.96], [-5.97, 4.26, 26.89], [-5.96, 2.41, 28.43], [-7.97, 1.23, 29.1], [-4.0, 5.25, 7.4], [-2.0, 4.08, 6.71], [-2.0, 2.85, 8.84], [-4.0, 1.43, 8.96], [-3.99, 5.65, 10.96], [-2.0, 4.22, 10.92], [-2.0, 2.84, 12.94], [-4.0, 1.42, 12.94], [-4.0, 0.0, 14.94], [-2.0, 4.25, 14.94], [-2.0, 2.84, 16.93], [-4.0, 1.42, 16.93], [-4.0, 0.0, 18.93], [-2.0, 4.25, 18.93], [-2.0, 2.84, 20.93], [-4.0, 1.42, 20.93], [-4.0, 0.0, 22.93], [-2.0, 4.25, 22.93], [-2.0, 2.83, 24.9], [-3.99, 1.41, 24.94], [-3.98, 0.04, 26.99], [-2.0, 4.26, 26.91], [-2.01, 2.42, 28.48], [-4.0, 1.24, 29.17], [-0.0, 5.25, 7.4], [-17.98, 4.08, 6.71], [-17.98, 2.85, 8.84], [-0.0, 1.43, 8.96], [-19.98, 5.65, 10.96], [-17.98, 4.22, 10.92], [-17.98, 2.84, 12.94], [0.0, 1.42, 12.94], [0.0, 0.0, 14.94], [-17.98, 4.25, 14.94], [-17.98, 2.84, 16.93], [0.0, 1.42, 16.93], [0.0, 0.0, 18.93], [-17.98, 4.25, 18.93], [-17.98, 2.84, 20.93], [0.0, 1.42, 20.93], [0.0, 0.0, 22.93], [-17.98, 4.25, 22.93], [-17.99, 2.82, 24.9], [-0.01, 1.41, 24.94], [-0.02, 0.03, 26.99], [-18.01, 4.26, 26.9], [-18.03, 2.42, 28.43], [-0.02, 1.24, 29.16], [-10.3, 2.38, 50.89], [-12.91, 3.65, 50.48], [-12.9, 1.12, 50.49], [-15.09, 2.38, 50.45], [-13.62, 2.38, 49.94], [-13.59, 2.37, 48.4], [-11.97, 5.22, 48.48], [-10.31, 2.38, 48.43], [-10.3, 2.38, 46.88], [-11.03, 1.11, 46.37], [-11.04, 3.65, 46.38], [-13.83, 5.21, 46.39], [-13.63, 2.38, 45.84], [-11.96, 5.22, 44.14], [-14.56, 0.81, 43.62], [-14.55, 3.94, 43.62], [-11.76, 2.39, 43.6], [-10.29, 2.38, 43.09], [-15.27, 5.21, 41.56], [-13.63, 2.38, 41.56], [-11.98, 5.22, 41.56], [-11.97, 5.22, 40.03], [-12.69, 3.95, 39.5], [-12.7, 0.81, 39.51], [-10.5, 5.21, 39.52], [-15.3, 5.22, 38.98], [-13.62, 2.38, 37.28], [-11.22, 0.82, 36.77], [-11.22, 3.96, 36.77], [-13.42, 5.23, 36.78], [-11.96, 5.22, 36.26], [-11.98, 5.22, 34.72], [-15.23, 5.17, 34.64], [-13.7, 2.45, 34.73], [-13.62, 2.38, 33.18], [-14.32, 1.1, 32.68], [-14.33, 3.62, 32.58], [-12.15, 2.38, 32.72], [-11.95, 5.23, 32.21], [-5.31, 5.22, 50.89], [-7.91, 0.81, 50.48], [-7.91, 3.96, 50.49], [-10.09, 5.21, 50.45], [-8.63, 5.22, 49.94], [-8.6, 5.2, 48.4], [-6.98, 2.39, 48.48], [-5.32, 5.22, 48.43], [-5.31, 5.22, 46.88], [-6.03, 3.95, 46.37], [-6.04, 0.81, 46.38], [-8.83, 2.37, 46.39], [-8.64, 5.22, 45.84], [-6.96, 2.38, 44.14], [-9.56, 3.65, 43.62], [-9.56, 1.11, 43.62], [-6.77, 5.22, 43.6], [-5.3, 5.21, 43.09], [-10.27, 2.37, 41.56], [-8.63, 5.22, 41.56], [-6.99, 2.38, 41.56], [-6.97, 2.38, 40.03], [-7.7, 1.11, 39.5], [-7.71, 3.65, 39.51], [-5.5, 2.37, 39.52], [-10.3, 2.38, 38.98], [-8.63, 5.22, 37.28], [-6.22, 3.63, 36.79], [-6.22, 1.09, 36.78], [-8.42, 2.36, 36.79], [-6.96, 2.37, 36.28], [-6.96, 2.37, 34.74], [-10.26, 2.41, 34.64], [-8.75, 5.12, 34.75], [-8.64, 5.18, 33.2], [-9.33, 3.93, 32.6], [-9.35, 0.79, 32.69], [-7.16, 5.22, 32.77], [-6.95, 2.32, 32.26], [-0.31, 2.38, 50.89], [-2.92, 3.65, 50.48], [-2.91, 1.12, 50.49], [-5.1, 2.38, 50.45], [-3.63, 2.38, 49.94], [-3.6, 2.37, 48.4], [-1.98, 5.22, 48.48], [-0.32, 2.38, 48.43], [-0.31, 2.38, 46.88], [-1.04, 1.11, 46.37], [-1.05, 3.65, 46.38], [-3.84, 5.21, 46.39], [-3.64, 2.38, 45.84], [-1.97, 5.22, 44.14], [-4.57, 0.81, 43.62], [-4.56, 3.94, 43.62], [-1.77, 2.39, 43.6], [-0.3, 2.38, 43.09], [-5.28, 5.21, 41.56], [-3.64, 2.38, 41.56], [-1.99, 5.22, 41.56], [-1.98, 5.22, 40.03], [-2.7, 3.95, 39.5], [-2.71, 0.81, 39.51], [-0.51, 5.21, 39.52], [-5.31, 5.22, 38.98], [-3.63, 2.38, 37.28], [-1.24, 0.84, 36.76], [-1.24, 3.98, 36.77], [-3.43, 5.25, 36.77], [-1.97, 5.24, 36.25], [-1.98, 5.25, 34.71], [-5.24, 5.16, 34.65], [-3.65, 2.52, 34.73], [-3.63, 2.43, 33.19], [-4.34, 1.13, 32.74], [-4.36, 3.65, 32.59], [-2.17, 2.4, 32.67], [-1.96, 5.33, 32.18], [-15.3, 5.22, 50.89], [-17.9, 0.81, 50.48], [-17.9, 3.96, 50.49], [-0.1, 5.21, 50.45], [-18.62, 5.22, 49.94], [-18.59, 5.2, 48.4], [-16.97, 2.39, 48.48], [-15.31, 5.22, 48.43], [-15.3, 5.22, 46.88], [-16.02, 3.95, 46.37], [-16.03, 0.81, 46.38], [-18.82, 2.37, 46.39], [-18.63, 5.22, 45.84], [-16.95, 2.38, 44.14], [-19.55, 3.65, 43.62], [-19.55, 1.11, 43.62], [-16.76, 5.22, 43.6], [-15.29, 5.21, 43.09], [-0.28, 2.37, 41.56], [-18.62, 5.22, 41.56], [-16.98, 2.38, 41.56], [-16.96, 2.38, 40.03], [-17.69, 1.11, 39.5], [-17.7, 3.65, 39.51], [-15.49, 2.37, 39.52], [-0.31, 2.38, 38.98], [-18.62, 5.22, 37.28], [-16.21, 3.63, 36.78], [-16.21, 1.09, 36.78], [-18.42, 2.36, 36.78], [-16.95, 2.36, 36.27], [-16.95, 2.36, 34.74], [-0.3, 2.46, 34.65], [-18.73, 5.08, 34.76], [-18.64, 5.19, 33.22], [-19.33, 3.96, 32.59], [-19.34, 0.81, 32.74], [-17.16, 5.22, 32.78], [-16.98, 2.32, 32.26]], "relaxed_positions_A": [[-15.99, 5.25, 7.4], [-13.99, 4.08, 6.71], [-13.99, 2.85, 8.84], [-15.99, 1.43, 8.96], [-15.98, 5.65, 10.96], [-13.98, 4.22, 10.92], [-13.99, 2.84, 12.94], [-15.98, 1.42, 12.94], [-15.98, 0.0, 14.94], [-13.99, 4.25, 14.94], [-13.99, 2.84, 16.93], [-15.98, 1.42, 16.93], [-15.98, 0.0, 18.93], [-13.99, 4.25, 18.93], [-13.99, 2.84, 20.93], [-15.98, 1.42, 20.93], [-15.98, 0.0, 22.93], [-13.99, 4.25, 22.93], [-13.98, 2.84, 24.93], [-15.98, 1.41, 24.94], [-15.99, 5.68, 26.98], [-13.98, 4.27, 26.95], [-14.02, 2.47, 28.59], [-16.01, 1.22, 29.12], [-11.99, 5.25, 7.4], [-9.99, 4.08, 6.71], [-9.99, 2.85, 8.84], [-11.99, 1.43, 8.96], [-11.98, 5.65, 10.96], [-9.99, 4.22, 10.92], [-9.99, 2.84, 12.94], [-11.99, 1.42, 12.94], [-11.99, 0.0, 14.94], [-9.99, 4.25, 14.94], [-9.99, 2.84, 16.93], [-11.99, 1.42, 16.93], [-11.99, 0.0, 18.93], [-9.99, 4.25, 18.93], [-9.99, 2.84, 20.93], [-11.99, 1.42, 20.93], [-11.99, 0.0, 22.93], [-9.99, 4.25, 22.93], [-9.99, 2.83, 24.93], [-11.99, 1.4, 24.95], [-11.99, 0.05, 27.02], [-10.0, 4.27, 26.94], [-9.96, 2.46, 28.56], [-11.99, 1.3, 29.16], [-7.99, 5.25, 7.4], [-6.0, 4.08, 6.71], [-5.99, 2.85, 8.84], [-7.99, 1.43, 8.96], [-7.99, 5.65, 10.96], [-5.99, 4.22, 10.92], [-5.99, 2.84, 12.94], [-7.99, 1.42, 12.94], [-7.99, 0.0, 14.94], [-5.99, 4.25, 14.94], [-5.99, 2.84, 16.93], [-7.99, 1.42, 16.93], [-7.99, 0.0, 18.93], [-5.99, 4.25, 18.93], [-5.99, 2.84, 20.93], [-7.99, 1.42, 20.93], [-7.99, 0.0, 22.93], [-5.99, 4.25, 22.93], [-5.99, 2.82, 24.91], [-7.99, 1.4, 24.94], [-7.99, 5.68, 26.98], [-5.98, 4.26, 26.91], [-5.97, 2.4, 28.45], [-7.97, 1.21, 29.12], [-4.0, 5.25, 7.4], [-2.0, 4.08, 6.71], [-2.0, 2.85, 8.84], [-4.0, 1.43, 8.96], [-3.99, 5.65, 10.96], [-2.0, 4.22, 10.92], [-2.0, 2.84, 12.94], [-4.0, 1.42, 12.94], [-4.0, 0.0, 14.94], [-2.0, 4.25, 14.94], [-2.0, 2.84, 16.93], [-4.0, 1.42, 16.93], [-4.0, 0.0, 18.93], [-2.0, 4.25, 18.93], [-2.0, 2.84, 20.93], [-4.0, 1.42, 20.93], [-4.0, 0.0, 22.93], [-2.0, 4.25, 22.93], [-2.0, 2.83, 24.92], [-3.99, 1.4, 24.95], [-3.98, 0.03, 27.02], [-2.0, 4.25, 26.95], [-2.01, 2.41, 28.54], [-4.0, 1.21, 29.2], [-0.0, 5.25, 7.4], [-17.98, 4.08, 6.71], [-17.98, 2.85, 8.84], [-0.0, 1.43, 8.96], [-19.98, 5.65, 10.96], [-17.98, 4.22, 10.92], [-17.98, 2.84, 12.94], [0.0, 1.42, 12.94], [0.0, 0.0, 14.94], [-17.98, 4.25, 14.94], [-17.98, 2.84, 16.93], [0.0, 1.42, 16.93], [0.0, 0.0, 18.93], [-17.98, 4.25, 18.93], [-17.98, 2.84, 20.93], [0.0, 1.42, 20.93], [0.0, 0.0, 22.93], [-17.98, 4.25, 22.93], [-17.99, 2.82, 24.91], [-0.01, 1.39, 24.95], [-0.02, 0.03, 27.03], [-18.0, 4.26, 26.91], [-18.01, 2.41, 28.46], [-0.0, 1.22, 29.2], [-10.3, 2.38, 50.89], [-12.91, 3.64, 50.48], [-12.9, 1.12, 50.49], [-15.09, 2.38, 50.45], [-13.62, 2.38, 49.95], [-13.59, 2.37, 48.4], [-11.97, 5.22, 48.48], [-10.31, 2.38, 48.43], [-10.3, 2.38, 46.89], [-11.03, 1.11, 46.37], [-11.04, 3.65, 46.38], [-13.82, 5.21, 46.39], [-13.63, 2.38, 45.85], [-11.96, 5.21, 44.15], [-14.56, 0.81, 43.62], [-14.55, 3.94, 43.62], [-11.76, 2.39, 43.6], [-10.29, 2.38, 43.1], [-15.27, 5.21, 41.56], [-13.63, 2.38, 41.56], [-11.98, 5.22, 41.57], [-11.97, 5.22, 40.03], [-12.69, 3.95, 39.51], [-12.7, 0.81, 39.51], [-10.49, 5.21, 39.52], [-15.3, 5.21, 38.98], [-13.62, 2.38, 37.28], [-11.22, 0.82, 36.75], [-11.22, 3.95, 36.75], [-13.42, 5.23, 36.76], [-11.96, 5.23, 36.25], [-11.97, 5.23, 34.7], [-15.24, 5.16, 34.64], [-13.7, 2.47, 34.68], [-13.63, 2.38, 33.13], [-14.32, 1.09, 32.64], [-14.35, 3.61, 32.51], [-12.15, 2.38, 32.66], [-11.94, 5.21, 32.23], [-5.3, 5.21, 50.89], [-7.91, 0.81, 50.48], [-7.9, 3.96, 50.49], [-10.09, 5.21, 50.45], [-8.63, 5.21, 49.95], [-8.6, 5.2, 48.4], [-6.97, 2.38, 48.48], [-5.32, 5.21, 48.43], [-5.31, 5.22, 46.89], [-6.03, 3.95, 46.37], [-6.04, 0.81, 46.38], [-8.83, 2.37, 46.39], [-8.64, 5.21, 45.85], [-6.96, 2.38, 44.15], [-9.56, 3.64, 43.62], [-9.56, 1.11, 43.62], [-6.77, 5.22, 43.6], [-5.29, 5.21, 43.1], [-10.27, 2.37, 41.56], [-8.63, 5.21, 41.56], [-6.98, 2.38, 41.57], [-6.97, 2.38, 40.03], [-7.7, 1.11, 39.51], [-7.71, 3.65, 39.51], [-5.5, 2.37, 39.52], [-10.3, 2.38, 38.98], [-8.63, 5.21, 37.28], [-6.22, 3.63, 36.77], [-6.22, 1.09, 36.76], [-8.42, 2.36, 36.75], [-6.95, 2.36, 36.26], [-6.94, 2.37, 34.72], [-10.27, 2.41, 34.64], [-8.73, 5.12, 34.7], [-8.64, 5.19, 33.16], [-9.35, 3.95, 32.55], [-9.34, 0.8, 32.65], [-7.16, 5.2, 32.7], [-6.95, 2.35, 32.28], [-0.31, 2.38, 50.89], [-2.92, 3.64, 50.48], [-2.91, 1.12, 50.49], [-5.1, 2.38, 50.45], [-3.63, 2.38, 49.95], [-3.6, 2.37, 48.4], [-1.98, 5.22, 48.48], [-0.32, 2.38, 48.43], [-0.31, 2.38, 46.89], [-1.04, 1.11, 46.37], [-1.05, 3.65, 46.38], [-3.83, 5.21, 46.39], [-3.64, 2.38, 45.85], [-1.97, 5.21, 44.15], [-4.57, 0.81, 43.62], [-4.56, 3.94, 43.62], [-1.77, 2.39, 43.6], [-0.3, 2.38, 43.1], [-5.28, 5.21, 41.56], [-3.64, 2.38, 41.56], [-1.99, 5.22, 41.57], [-1.98, 5.22, 40.03], [-2.7, 3.95, 39.51], [-2.71, 0.81, 39.51], [-0.5, 5.21, 39.52], [-5.31, 5.21, 38.98], [-3.63, 2.38, 37.28], [-1.23, 0.84, 36.74], [-1.24, 3.97, 36.74], [-3.44, 5.24, 36.74], [-1.97, 5.24, 36.23], [-1.97, 5.24, 34.69], [-5.25, 5.17, 34.64], [-3.61, 2.5, 34.68], [-3.62, 2.42, 33.13], [-4.34, 1.13, 32.67], [-4.37, 3.65, 32.55], [-2.17, 2.41, 32.58], [-1.95, 5.28, 32.2], [-15.29, 5.21, 50.89], [-17.9, 0.81, 50.48], [-17.89, 3.96, 50.49], [-0.1, 5.21, 50.45], [-18.62, 5.21, 49.95], [-18.59, 5.2, 48.4], [-16.96, 2.38, 48.48], [-15.31, 5.21, 48.43], [-15.3, 5.22, 46.89], [-16.02, 3.95, 46.37], [-16.03, 0.81, 46.38], [-18.82, 2.37, 46.39], [-18.63, 5.21, 45.85], [-16.95, 2.38, 44.15], [-19.55, 3.64, 43.62], [-19.55, 1.11, 43.62], [-16.76, 5.22, 43.6], [-15.28, 5.21, 43.1], [-0.28, 2.37, 41.56], [-18.62, 5.21, 41.56], [-16.97, 2.38, 41.57], [-16.96, 2.38, 40.03], [-17.69, 1.11, 39.51], [-17.7, 3.65, 39.51], [-15.49, 2.37, 39.52], [-0.31, 2.38, 38.98], [-18.62, 5.21, 37.28], [-16.21, 3.63, 36.76], [-16.21, 1.09, 36.76], [-18.42, 2.36, 36.75], [-16.95, 2.36, 36.26], [-16.94, 2.36, 34.72], [-0.31, 2.44, 34.64], [-18.71, 5.1, 34.71], [-18.64, 5.19, 33.17], [-19.35, 3.96, 32.55], [-19.34, 0.81, 32.69], [-17.16, 5.21, 32.71], [-16.97, 2.35, 32.28]], "largest_force_eV_per_A": 0.032}, "run_times": ["structure search with the learned potential PET-MAD and D3 (276 atoms): 648 s on 16 vCPUs (Intel Xeon).", "r²SCAN+rVV10 potentials and edges of a bulk crystal in our DFT code, 2 runs (4 to 13 atoms): 5 to 7 s each on 16 vCPUs (AMD EPYC, Intel Xeon).", "HSE06 band edges of a bulk crystal in our DFT code, 2 runs (4 to 13 atoms): 9 to 21 s each on 16 vCPUs (AMD EPYC, Intel Xeon).", "r²SCAN+rVV10 relaxation of a slab in our DFT code, 2 runs (276 atoms): 1,026 to 1,810 s each on 60 vCPUs (Intel Xeon).", "r²SCAN+rVV10 single point of a slab in our DFT code, 2 runs (276 atoms): 238 to 604 s each on 60 vCPUs (AMD EPYC, Intel Xeon).", "r²SCAN+rVV10 relaxation of a slab in our DFT code, 3 runs (120 to 156 atoms): 149 to 292 s each on 16 vCPUs (AMD EPYC, Intel Xeon).", "r²SCAN+rVV10 single point of a slab in our DFT code, 3 runs (120 to 156 atoms): 128 to 251 s each on 16 vCPUs (AMD EPYC, Intel Xeon)."]}